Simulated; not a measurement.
{"material": "I4/mcm SrS₂(112) on R-3m NiCl₂(0001)", "family": "junctions of semiconductors and insulators", "design": {"substrate": "NiCl2", "film": "SrS2", "fit": 1}, "method": "One abrupt interface between two stoichiometric slabs in vacuum, at 0 K, with the film strained to the substrate. Indices are on the axes of each space group's standard setting. Each crystal was relaxed beforehand in r²SCAN+rVV10 in VASP. The learned potential PET-MAD ranked its faces and endings, and with D3 chose the arrangement, and but for magnetic metals and some other magnets set the film's thinning and inner displacements and each slab's far face, which DFT holds as they are. r²SCAN+rVV10 in our DFT code (PAW, 480 eV, dipole correction) relaxed up to 6 Å on each side of the interface, and the same atoms of each slab alone, for up to three pairs of endings. The values are those of the pair with the highest work of separation less the cost of its two cuts, which is the potential's less what the bare slabs gain in DFT. Band edges are those of the unstrained bulk crystals in HSE06, plus any spin–orbit shift from r²SCAN in VASP, lined up by the atoms' potentials in each slab's middle, and followed to the interface along any field there.", "check_against_measurements": {"summary": "The valence offsets were compared with published measurements on 103 pairs, whatever face was measured, and the conduction offsets on 40, many of them derived from measured gaps. They were 0.91 and 0.93 eV off (root mean square). Half of the valence offsets were within 0.38 eV, but 19 missed by over 1 eV, and the worst by 3.9 eV. Sorted afterwards, those with a face that is said to be made neutral by a partly filled plane, or with a warning of a field, did no better than predicting no change, and those with a gap of over 6 eV were about 1.2 eV off. The work and the dipole are unchecked. About a fifth of the library was added after this comparison: most of its magnets, ordered alloys and semimetals, every crystal of over 24 atoms, and those with Pr, Nd or a noble gas.", "properties": {"valence offset": {"bar": "missed, with a mean error in a change of 0.92 eV, against a bar of 0.35 and 1.76 for predicting no change", "least_change_taken_as_resolved": "0.95 eV"}, "conduction offset": {"bar": "missed, with a mean error in a change of 0.70 eV, against a bar of 0.35 and 1.42 for predicting no change", "least_change_taken_as_resolved": "0.95 eV"}}}, "known_limit": "Our DFT code often warns that a k-mesh, which is shifted off Γ, lacks the crystal's symmetry. For 107 bulk crystals with that warning, the HSE06 gaps were within 0.1 eV of VASP's. Its effect on the slabs is untested.", "warnings": ["HSE06 can miss a magnet's gap by over 1 eV. It makes those of iron(III)'s and chromium(III)'s oxides too wide, and those of manganese(II)'s compounds too narrow.", "Nothing tests how far the two crystals would react in time, or whether this interface could be grown. Other faces, endings or oxygen contents can give very different values."], "substrate": {"formula": "NiCl2", "space_group": "R-3m", "lattice_lengths_A": [3.446, 3.446, 17.095], "face": "(0001)", "cells_in_the_ending": 1, "outer_planes_before_relaxing": "Cl, Ni at 1.3 Å, Cl at 2.6 Å", "on_the_relaxed_bare_face": "each element's outermost atom lies at a depth of 0.0 Å for Cl and 1.3 Å for Ni", "hse06_gap_eV": 4.23, "r2scan_rvv10_gap_without_spin_orbit_coupling_eV": 2.34, "spin_orbit_coupling_included": false, "bare_ionisation_energy_eV": 8.13, "bare_electron_affinity_eV": 3.89}, "film": {"formula": "SrS2", "space_group": "I4/mcm", "lattice_lengths_A": [6.103, 6.103, 7.635], "face": "(112)", "cells_in_the_ending": 1, "outer_planes_before_relaxing": "S, Sr₂S₂ at 0.7 Å, S at 1.4 Å, S at 2.9 Å", "on_the_relaxed_bare_face": "each element's outermost atom lies at a depth of 0.0 Å for S and 0.7 Å for Sr", "note": "The lattice lengths are the unstrained crystal's, and the bare levels the strained film's.", "hse06_gap_eV": 2.38, "r2scan_rvv10_gap_without_spin_orbit_coupling_eV": 1.68, "spin_orbit_coupling_included": true, "bare_ionisation_energy_eV": 4.34, "bare_electron_affinity_eV": 1.97}, "fit": "2 cells of SrS₂(112) on 10 of NiCl₂(0001), with [11-1] along [01-10], in 102.8 Å² and 204 atoms; the film is strained by +3.6% and −0.2% in the plane and −1.3% along its normal", "values": {"valence_offset_eV": 2.74, "conduction_offset_eV": 0.89, "work_of_separation_J_per_m2": 0.34, "shortest_distance_across_A": 3.17, "interface_dipole_eV": -1.04, "alignment": "staggered (type II), with the lower conduction edge in NiCl₂ and the higher valence edge in SrS₂"}, "standard_errors": {}, "definitions": {"valence_offset_eV": "The film's valence edge less the substrate's.", "conduction_offset_eV": "The film's conduction edge less the substrate's.", "work_of_separation_J_per_m2": "The energy to part the interface into two relaxed slabs, with the film still strained.", "shortest_distance_across_A": "The shortest distance between an atom of the substrate and one of the film.", "interface_dipole_eV": "How far joining raises the film's levels against the substrate's, from where a common vacuum level puts them."}, "search": ["the learned potential PET-MAD, with D3's dispersion, relaxed 32 placings, and has a work of separation of 0.33 J/m² for this one", "NiCl₂ ends, before relaxing and in one cell of its face, in Cl, Ni at 1.3 Å, Cl at 2.6 Å", "SrS₂ ends, before relaxing and in one cell of its face, in S, Sr₂S₂ at 0.7 Å, S at 1.4 Å, S at 2.9 Å", "the potential has no spin, and was given Mg in place of Ni", "in the search, magnetic NiCl₂ kept its bulk's structure throughout"], "other_endings": [], "bonding": "shortest distance across 3.17 Å (S–Cl, the film's atom first); contacts within 1.17 times their covalent radii and 0.7 Å of both atoms' shortest: Sr–Cl 1.9 per nm² at 3.34 Å", "magnetism": ["bulk NiCl₂ is antiferromagnetic, with 1.6 µB on Ni, which came lowest from 4 collinear starts in VASP's r²SCAN before it was relaxed, by 2 meV for each magnetic atom; longer and non-collinear orders weren't tried, and the real crystal's may differ", "in our DFT code's spheres, which differ from VASP's, its magnetic atoms nearest the interface have 1.5 to 1.6 µB on Ni, against 1.6 µB on Ni at the bare face; inside the slab they have 1.6 µB on Ni", "NiCl₂'s cells are counted as magnetic ones, and its slab's moments needn't cancel", "with spins started as in the bulk, the joined cell has −0.4 µB, and its parts 0.0"], "moments_of_the_structures_atoms_bohr_magnetons": [-0.17, -1.59, -0.17, 0.17, 1.59, 0.17, -0.17, -1.59, -0.17, 0.16, 1.57, 0.16, -0.17, -1.59, -0.17, 0.17, 1.59, 0.17, -0.17, -1.59, -0.17, 0.16, 1.54, 0.14, -0.17, -1.59, -0.17, 0.17, 1.59, 0.17, -0.17, -1.59, -0.17, 0.16, 1.57, 0.17, -0.17, -1.59, -0.17, 0.17, 1.59, 0.17, -0.17, -1.59, -0.17, 0.16, 1.54, 0.14, -0.17, -1.59, -0.17, 0.17, 1.59, 0.17, -0.17, -1.59, -0.17, 0.16, 1.56, 0.17, -0.17, -1.59, -0.17, 0.17, 1.59, 0.17, -0.17, -1.59, -0.17, 0.16, 1.55, 0.15, -0.17, -1.59, -0.17, 0.17, 1.59, 0.17, -0.17, -1.59, -0.17, 0.16, 1.57, 0.16, -0.17, -1.59, -0.17, 0.17, 1.59, 0.17, -0.17, -1.59, -0.17, 0.16, 1.55, 0.14, -0.17, -1.59, -0.17, 0.17, 1.59, 0.17, -0.17, -1.59, -0.17, 0.16, 1.57, 0.17, -0.17, -1.59, -0.17, 0.17, 1.59, 0.17, -0.17, -1.59, -0.17, 0.16, 1.54, 0.14, -0.0, -0.0, -0.0, -0.0, -0.0, -0.0, -0.0, -0.0, 0.0, -0.0, -0.0, -0.0, -0.0, 0.0, 0.0, -0.0, -0.0, -0.0, 0.0, 0.0, 0.0, 0.0, 0.0, 0.0, 0.0, 0.0, 0.0, 0.0, 0.0, 0.0, 0.0, 0.0, 0.0, 0.0, 0.0, 0.0, 0.01, 0.0, 0.0, 0.01, 0.01, 0.02, -0.0, -0.0, -0.0, -0.0, -0.0, -0.0, -0.0, 0.0, 0.0, -0.0, -0.0, -0.0, -0.0, 0.0, 0.0, -0.0, -0.0, -0.0, 0.0, 0.0, 0.0, 0.0, 0.0, 0.0, 0.0, 0.0, 0.0, 0.0, 0.0, 0.0, 0.0, 0.0, 0.0, 0.0, 0.0, 0.0, 0.01, 0.0, 0.0, 0.01, 0.01, 0.02], "structure": {"cell_A": [[0.0, 5.969, 0.0], [-17.23, 0.0, 0.0], [0.0, 0.0, 53.76]], "symbols": "Cl Ni Cl Cl Ni Cl Cl Ni Cl Cl Ni Cl Cl Ni Cl Cl Ni Cl Cl Ni Cl Cl Ni Cl Cl Ni Cl Cl Ni Cl Cl Ni Cl Cl Ni Cl Cl Ni Cl Cl Ni Cl Cl Ni Cl Cl Ni Cl Cl Ni Cl Cl Ni Cl Cl Ni Cl Cl Ni Cl Cl Ni Cl Cl Ni Cl Cl Ni Cl Cl Ni Cl Cl Ni Cl Cl Ni Cl Cl Ni Cl Cl Ni Cl Cl Ni Cl Cl Ni Cl Cl Ni Cl Cl Ni Cl Cl Ni Cl Cl Ni Cl Cl Ni Cl Cl Ni Cl Cl Ni Cl Cl Ni Cl Cl Ni Cl Cl Ni Cl S Sr Sr S S S S Sr Sr S S S S Sr Sr S S S S Sr Sr S S S S Sr Sr S S S S Sr Sr S S S S Sr Sr S S S S Sr Sr S S S S Sr Sr S S S S Sr Sr S S S S Sr Sr S S S S Sr Sr S S S S Sr Sr S S S S Sr Sr S S S", "substrate_atoms": 120, "positions_from_the_learned_potential_A": [[-13.78, 1.99, 6.52], [-13.78, 0.0, 7.84], [-12.06, 0.99, 9.16], [-13.78, 0.0, 12.22], [-12.06, 0.99, 13.54], [-13.78, 1.99, 14.86], [-12.06, 0.99, 17.92], [-13.78, 1.99, 19.24], [-12.06, 2.98, 20.56], [-13.78, 1.99, 23.62], [-13.78, 5.97, 24.94], [-12.06, 0.99, 26.26], [-15.51, 4.97, 6.52], [-15.51, 2.98, 7.84], [-13.78, 3.98, 9.16], [-15.51, 2.98, 12.22], [-13.78, 3.98, 13.54], [-15.51, 4.97, 14.86], [-13.78, 3.98, 17.92], [-15.51, 4.97, 19.24], [-13.78, 5.97, 20.56], [-15.51, 4.97, 23.62], [-15.51, 2.98, 24.94], [-13.78, 3.98, 26.26], [-10.34, 1.99, 6.52], [-10.34, 0.0, 7.84], [-8.61, 0.99, 9.16], [-10.34, 0.0, 12.22], [-8.61, 0.99, 13.54], [-10.34, 1.99, 14.86], [-8.61, 0.99, 17.92], [-10.34, 1.99, 19.24], [-8.61, 2.98, 20.56], [-10.34, 1.99, 23.62], [-10.34, 0.0, 24.94], [-8.61, 0.99, 26.26], [-12.06, 4.97, 6.52], [-12.06, 2.98, 7.84], [-10.34, 3.98, 9.16], [-12.06, 2.98, 12.22], [-10.34, 3.98, 13.54], [-12.06, 4.97, 14.86], [-10.34, 3.98, 17.92], [-12.06, 4.97, 19.24], [-10.34, 5.97, 20.56], [-12.06, 4.97, 23.62], [-12.06, 2.98, 24.94], [-10.34, 3.98, 26.26], [-6.89, 1.99, 6.52], [-6.89, 0.0, 7.84], [-5.17, 0.99, 9.16], [-6.89, 0.0, 12.22], [-5.17, 0.99, 13.54], [-6.89, 1.99, 14.86], [-5.17, 0.99, 17.92], [-6.89, 1.99, 19.24], [-5.17, 2.98, 20.56], [-6.89, 1.99, 23.62], [-6.89, 0.0, 24.94], [-5.17, 0.99, 26.26], [-8.61, 4.97, 6.52], [-8.61, 2.98, 7.84], [-6.89, 3.98, 9.16], [-8.61, 2.98, 12.22], [-6.89, 3.98, 13.54], [-8.61, 4.97, 14.86], [-6.89, 3.98, 17.92], [-8.61, 4.97, 19.24], [-6.89, 5.97, 20.56], [-8.61, 4.97, 23.62], [-8.61, 2.98, 24.94], [-6.89, 3.98, 26.26], [-3.45, 1.99, 6.52], [-3.45, 0.0, 7.84], [-1.72, 0.99, 9.16], [-3.45, 0.0, 12.22], [-1.72, 0.99, 13.54], [-3.45, 1.99, 14.86], [-1.72, 0.99, 17.92], [-3.45, 1.99, 19.24], [-1.72, 2.98, 20.56], [-3.45, 1.99, 23.62], [-3.45, 0.0, 24.94], [-1.72, 0.99, 26.26], [-5.17, 4.97, 6.52], [-5.17, 2.98, 7.84], [-3.45, 3.98, 9.16], [-5.17, 2.98, 12.22], [-3.45, 3.98, 13.54], [-5.17, 4.97, 14.86], [-3.45, 3.98, 17.92], [-5.17, 4.97, 19.24], [-3.45, 5.97, 20.56], [-5.17, 4.97, 23.62], [-5.17, 2.98, 24.94], [-3.45, 3.98, 26.26], [-17.23, 1.99, 6.52], [-0.0, 0.0, 7.84], [-15.51, 0.99, 9.16], [-17.23, 0.0, 12.22], [-15.51, 0.99, 13.54], [-0.0, 1.99, 14.86], [-15.51, 0.99, 17.92], [-0.0, 1.99, 19.24], [-15.51, 2.98, 20.56], [-17.23, 1.99, 23.62], [0.0, 0.0, 24.94], [-15.51, 0.99, 26.26], [-1.72, 4.97, 6.52], [-1.72, 2.98, 7.84], [-0.0, 3.98, 9.16], [-1.72, 2.98, 12.22], [-17.23, 3.98, 13.54], [-1.72, 4.97, 14.86], [-17.23, 3.98, 17.92], [-1.72, 4.97, 19.24], [-0.0, 5.97, 20.56], [-1.72, 4.97, 23.62], [-1.72, 2.98, 24.94], [-0.0, 3.98, 26.26], [-6.91, 4.56, 47.24], [-13.41, 2.62, 46.48], [-9.03, 2.63, 46.47], [-12.28, 5.54, 46.58], [-10.16, 5.54, 46.58], [-6.91, 0.28, 45.96], [-11.21, 2.11, 44.44], [-9.06, 5.86, 43.76], [-13.37, 5.86, 43.76], [-7.96, 2.86, 43.73], [-5.86, 2.85, 43.73], [-11.22, 3.72, 43.06], [-6.91, 5.4, 41.59], [-13.36, 3.23, 40.93], [-9.07, 3.24, 40.92], [-12.27, 0.23, 40.92], [-10.16, 0.27, 40.92], [-6.9, 1.07, 40.25], [-11.22, 2.78, 38.77], [-9.06, 0.61, 38.1], [-13.37, 0.62, 38.1], [-7.96, 3.58, 38.1], [-5.85, 3.61, 38.1], [-11.21, 4.42, 37.43], [-6.91, 0.16, 35.94], [-13.36, 3.96, 35.28], [-9.07, 3.97, 35.27], [-12.27, 0.96, 35.28], [-10.16, 0.99, 35.28], [-6.9, 1.8, 34.61], [-11.21, 3.49, 33.13], [-9.06, 1.3, 32.42], [-13.37, 1.34, 32.44], [-7.96, 4.29, 32.47], [-5.85, 4.28, 32.47], [-11.2, 5.09, 31.75], [-6.91, 0.79, 30.32], [-13.39, 4.63, 29.68], [-9.04, 4.5, 29.66], [-12.29, 1.74, 29.68], [-10.18, 1.65, 29.65], [-6.9, 2.51, 29.13], [-15.52, 4.56, 47.24], [-4.79, 2.62, 46.48], [-0.42, 2.63, 46.47], [-3.66, 5.54, 46.58], [-1.54, 5.54, 46.58], [-15.53, 0.28, 45.96], [-2.6, 2.11, 44.44], [-0.45, 5.86, 43.76], [-4.76, 5.86, 43.76], [-16.58, 2.86, 43.73], [-14.47, 2.85, 43.73], [-2.6, 3.72, 43.06], [-15.53, 5.4, 41.59], [-4.75, 3.23, 40.93], [-0.45, 3.24, 40.92], [-3.66, 0.23, 40.92], [-1.54, 0.27, 40.92], [-15.52, 1.07, 40.25], [-2.6, 2.78, 38.77], [-0.44, 0.61, 38.1], [-4.76, 0.62, 38.1], [-16.58, 3.58, 38.1], [-14.47, 3.61, 38.1], [-2.59, 4.42, 37.43], [-15.53, 0.16, 35.94], [-4.75, 3.96, 35.28], [-0.45, 3.97, 35.27], [-3.66, 0.96, 35.28], [-1.54, 0.99, 35.28], [-15.52, 1.8, 34.61], [-2.6, 3.48, 33.13], [-0.44, 1.34, 32.44], [-4.75, 1.3, 32.42], [-16.58, 4.34, 32.48], [-14.47, 4.34, 32.49], [-2.61, 5.08, 31.75], [-15.52, 0.89, 30.35], [-4.77, 4.51, 29.66], [-0.42, 4.62, 29.67], [-3.63, 1.65, 29.64], [-1.52, 1.73, 29.69], [-15.52, 2.65, 29.22]], "relaxed_positions_A": [[-13.78, 1.99, 6.52], [-13.78, 0.0, 7.84], [-12.06, 0.99, 9.16], [-13.78, 0.0, 12.22], [-12.06, 0.99, 13.54], [-13.78, 1.99, 14.86], [-12.06, 0.99, 17.92], [-13.78, 1.99, 19.24], [-12.06, 2.98, 20.56], [-13.78, 2.0, 23.65], [-13.78, 5.97, 24.95], [-12.05, 0.99, 26.27], [-15.51, 4.97, 6.52], [-15.51, 2.98, 7.84], [-13.78, 3.98, 9.16], [-15.51, 2.98, 12.22], [-13.78, 3.98, 13.54], [-15.51, 4.97, 14.86], [-13.78, 3.98, 17.92], [-15.51, 4.97, 19.24], [-13.78, 5.97, 20.56], [-15.51, 4.95, 23.66], [-15.51, 2.97, 24.98], [-13.77, 4.0, 26.35], [-10.34, 1.99, 6.52], [-10.34, 0.0, 7.84], [-8.61, 0.99, 9.16], [-10.34, 0.0, 12.22], [-8.61, 0.99, 13.54], [-10.34, 1.99, 14.86], [-8.61, 0.99, 17.92], [-10.34, 1.99, 19.24], [-8.61, 2.98, 20.56], [-10.33, 2.0, 23.65], [-10.33, 0.01, 24.96], [-8.61, 0.99, 26.28], [-12.06, 4.97, 6.52], [-12.06, 2.98, 7.84], [-10.34, 3.98, 9.16], [-12.06, 2.98, 12.22], [-10.34, 3.98, 13.54], [-12.06, 4.97, 14.86], [-10.34, 3.98, 17.92], [-12.06, 4.97, 19.24], [-10.34, 5.97, 20.56], [-12.05, 4.96, 23.66], [-12.06, 2.98, 24.97], [-10.32, 4.0, 26.37], [-6.89, 1.99, 6.52], [-6.89, 0.0, 7.84], [-5.17, 0.99, 9.16], [-6.89, 0.0, 12.22], [-5.17, 0.99, 13.54], [-6.89, 1.99, 14.86], [-5.17, 0.99, 17.92], [-6.89, 1.99, 19.24], [-5.17, 2.98, 20.56], [-6.89, 2.01, 23.63], [-6.89, 0.02, 24.93], [-5.18, 0.99, 26.28], [-8.61, 4.97, 6.52], [-8.61, 2.98, 7.84], [-6.89, 3.98, 9.16], [-8.61, 2.98, 12.22], [-6.89, 3.98, 13.54], [-8.61, 4.97, 14.86], [-6.89, 3.98, 17.92], [-8.61, 4.97, 19.24], [-6.89, 5.97, 20.56], [-8.62, 4.97, 23.64], [-8.61, 2.99, 24.97], [-6.89, 4.04, 26.29], [-3.45, 1.99, 6.52], [-3.45, 0.0, 7.84], [-1.72, 0.99, 9.16], [-3.45, 0.0, 12.22], [-1.72, 0.99, 13.54], [-3.45, 1.99, 14.86], [-1.72, 0.99, 17.92], [-3.45, 1.99, 19.24], [-1.72, 2.98, 20.56], [-3.45, 2.0, 23.65], [-3.45, 0.01, 24.96], [-1.73, 0.99, 26.27], [-5.17, 4.97, 6.52], [-5.17, 2.98, 7.84], [-3.45, 3.98, 9.16], [-5.17, 2.98, 12.22], [-3.45, 3.98, 13.54], [-5.17, 4.97, 14.86], [-3.45, 3.98, 17.92], [-5.17, 4.97, 19.24], [-3.45, 5.97, 20.56], [-5.16, 4.97, 23.64], [-5.17, 2.99, 24.97], [-3.46, 4.0, 26.37], [-17.23, 1.99, 6.52], [0.0, 0.0, 7.84], [-15.51, 0.99, 9.16], [-17.23, 0.0, 12.22], [-15.51, 0.99, 13.54], [0.0, 1.99, 14.86], [-15.51, 0.99, 17.92], [0.0, 1.99, 19.24], [-15.51, 2.98, 20.56], [-17.23, 2.0, 23.65], [-0.0, 0.0, 24.94], [-15.51, 0.97, 26.27], [-1.72, 4.97, 6.52], [-1.72, 2.98, 7.84], [0.0, 3.98, 9.16], [-1.72, 2.98, 12.22], [-17.23, 3.98, 13.54], [-1.72, 4.97, 14.86], [-17.23, 3.98, 17.92], [-1.72, 4.97, 19.24], [0.0, 5.97, 20.56], [-1.73, 4.96, 23.66], [-1.73, 2.98, 24.97], [-0.02, 4.0, 26.34], [-6.91, 4.57, 47.2], [-13.41, 2.63, 46.44], [-9.03, 2.63, 46.43], [-12.28, 5.55, 46.54], [-10.16, 5.55, 46.54], [-6.91, 0.28, 45.92], [-11.22, 2.12, 44.4], [-9.06, 5.87, 43.72], [-13.37, 5.87, 43.72], [-7.96, 2.87, 43.69], [-5.86, 2.86, 43.69], [-11.22, 3.73, 43.02], [-6.91, 5.41, 41.55], [-13.36, 3.24, 40.89], [-9.07, 3.25, 40.88], [-12.27, 0.24, 40.88], [-10.16, 0.27, 40.88], [-6.9, 1.08, 40.21], [-11.22, 2.79, 38.73], [-9.06, 0.62, 38.06], [-13.37, 0.63, 38.06], [-7.96, 3.59, 38.06], [-5.85, 3.62, 38.06], [-11.21, 4.43, 37.39], [-6.91, 0.17, 35.9], [-13.36, 3.97, 35.24], [-9.07, 3.98, 35.23], [-12.27, 0.97, 35.24], [-10.16, 1.0, 35.24], [-6.9, 1.8, 34.57], [-11.21, 3.49, 33.09], [-9.05, 1.3, 32.39], [-13.37, 1.33, 32.41], [-7.96, 4.29, 32.42], [-5.85, 4.29, 32.42], [-11.2, 5.09, 31.7], [-6.91, 0.78, 30.28], [-13.38, 4.61, 29.61], [-9.05, 4.52, 29.57], [-12.29, 1.72, 29.66], [-10.18, 1.64, 29.61], [-6.9, 2.5, 29.07], [-15.52, 4.57, 47.2], [-4.79, 2.63, 46.44], [-0.42, 2.63, 46.43], [-3.66, 5.55, 46.54], [-1.54, 5.55, 46.54], [-15.53, 0.28, 45.92], [-2.6, 2.12, 44.4], [-0.45, 5.87, 43.72], [-4.76, 5.87, 43.72], [-16.58, 2.87, 43.69], [-14.47, 2.86, 43.69], [-2.6, 3.73, 43.02], [-15.53, 5.41, 41.55], [-4.75, 3.24, 40.89], [-0.45, 3.25, 40.88], [-3.66, 0.24, 40.88], [-1.54, 0.27, 40.88], [-15.52, 1.08, 40.21], [-2.6, 2.79, 38.73], [-0.44, 0.62, 38.06], [-4.76, 0.63, 38.06], [-16.58, 3.59, 38.06], [-14.47, 3.62, 38.06], [-2.59, 4.43, 37.39], [-15.53, 0.17, 35.9], [-4.75, 3.97, 35.24], [-0.45, 3.98, 35.23], [-3.66, 0.97, 35.24], [-1.54, 1.0, 35.24], [-15.52, 1.8, 34.57], [-2.6, 3.49, 33.09], [-0.44, 1.34, 32.41], [-4.76, 1.3, 32.39], [-16.58, 4.34, 32.44], [-14.47, 4.34, 32.44], [-2.61, 5.08, 31.7], [-15.52, 0.87, 30.3], [-4.76, 4.52, 29.57], [-0.43, 4.61, 29.61], [-3.63, 1.64, 29.61], [-1.53, 1.72, 29.66], [-15.52, 2.62, 29.16]], "largest_force_eV_per_A": 0.071}, "run_times": ["structure search with the learned potential PET-MAD and D3 (204 atoms): 280 s on 16 vCPUs (AMD EPYC).", "r²SCAN+rVV10 potentials and edges of a bulk crystal in our DFT code, 2 runs (6 atoms): 5 to 8 s each on 16 vCPUs (AMD EPYC).", "HSE06 band edges of a bulk crystal in our DFT code, 2 runs (6 atoms): 10 to 24 s each on 16 vCPUs (AMD EPYC, Intel Xeon).", "r²SCAN+rVV10 relaxation of a slab in our DFT code (204 atoms): 2,854 s on 60 vCPUs (Intel Xeon).", "r²SCAN+rVV10 single point of a slab in our DFT code (204 atoms): 1,104 s on 60 vCPUs (Intel Xeon).", "r²SCAN+rVV10 relaxation of a slab in our DFT code, 2 runs (84 to 120 atoms): 94 to 150 s each on 16 vCPUs (AMD EPYC).", "r²SCAN+rVV10 single point of a slab in our DFT code, 2 runs (84 to 120 atoms): 55 to 89 s each on 16 vCPUs (AMD EPYC)."]}